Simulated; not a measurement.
{"formula": "Sr3Ge5", "space_group": "Cmcm", "property": "plasma frequency and Fermi velocity", "method": {"name": "r²SCAN", "program": "The DFT code and BoltzTraP2 26.3.1", "known_error": "In our tests on 28 metals, its plasma frequencies missed the measured ones by 13% in the median and were mostly too high, most of all in the magnets Fe and FeSn, at 1.7 and 2.6 times the measured."}, "notes": ["BoltzTraP2 interpolated the bands from 616 irreducible k-points. The sums over the Fermi surface are at 300 K, without spin–orbit coupling. The plasma frequency is Drude's, unscreened. All electrons are taken to have one mean free path λ, which isn't calculated. Correlations that make electrons heavier are left out."], "structure": {"cell": {"a": 9.997, "b": 8.202, "c": 10.049}, "sites": [["Sr", "4c", 0, 0.1578, 0.25], ["Sr", "8e", 0.2932, 0, 0], ["Ge", "4c", 0, 0.5672, 0.25], ["Ge", "8f", 0, 0.1954, 0.5648], ["Ge", "8g", 0.1856, 0.7893, 0.25]], "relaxed_in": "r²SCAN", "starting_structure": "a guess, made by putting other elements into another crystal's structure, and relaxing or resizing it with learned potentials"}, "values": {"plasma_frequency_eV": 2.6, "rms_fermi_velocity_1e5_m_per_s": 4.07, "resistivity_times_mean_free_path_1e-16_ohm_m2": 31.2, "lowest_plasma_frequency_eV": 2.3, "highest_plasma_frequency_eV": 2.77, "resistivity_times_mean_free_path_along_best_axis_1e-16_ohm_m2": 28.2, "resistivity_times_mean_free_path_along_worst_axis_1e-16_ohm_m2": 39.4}, "ground_state": {"method": "r²SCAN", "program": "dft", "energy_above_hull_meV_per_atom": 35, "magnetic_order": "none"}, "notes_on_the_results": {"notes": ["The plasma frequency is 2.77 eV along c, 2.70 along b and 2.30 along a, with a root mean square of 2.60. On their own k-mesh, these sums have 0.40 states per eV and atom at the Fermi level.", "The resistivity times λ is 28.2 × 10⁻¹⁶ Ω m² along b, 28.3 along c and 39.4 along a, with a harmonic mean of 31.2.", "The remaining notes are on the crystal's structure and ground state.", "Another structure of this formula, one built by analogy with a form of Yb₃Ge₅, in space group P-62m, lies 17 meV per atom below the crystal."]}, "run_times": {"this_property": ["r²SCAN single point with band energies, 7 runs (16 atoms, 108 k-points): from 11 s (bands at 93 k-points) to 52 s (bands at 616 k-points) on 16 vCPUs, summing to 3.4 min.", "BoltzTraP2, band interpolation and Boltzmann transport, 4 runs (16 atoms, 4 bands): from 3 s (42 irreducible k-points) to 4 s (616 irreducible k-points) on 4 vCPUs (AMD EPYC), summing to 13 s.", "Together these used 55 vCPU-minutes."]}}